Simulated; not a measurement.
{"material": "P-3m1 ZrS₂(0001) on R-3c AlF₃(0001)", "family": "junctions of semiconductors and insulators", "design": {"substrate": "AlF3", "film": "ZrS2", "fit": 1}, "method": "One abrupt interface between two stoichiometric slabs in vacuum, at 0 K, with the film strained to the substrate. Indices are on the axes of each space group's standard setting. Each crystal was relaxed beforehand in r²SCAN+rVV10 in VASP. The learned potential PET-MAD ranked its faces and endings, and with D3 chose the arrangement, and but for magnetic metals and some other magnets set the film's thinning and inner displacements and each slab's far face, which DFT holds as they are. r²SCAN+rVV10 in our DFT code (PAW, 480 eV, dipole correction) relaxed up to 6 Å on each side of the interface, and the same atoms of each slab alone, for up to three pairs of endings. The values are those of the pair with the highest work of separation less the cost of its two cuts, which is the potential's less what the bare slabs gain in DFT. Band edges are those of the unstrained bulk crystals in HSE06, plus any spin–orbit shift from r²SCAN in VASP, lined up by the atoms' potentials in each slab's middle, and followed to the interface along any field there.", "check_against_measurements": {"summary": "The valence offsets were compared with published measurements on 103 pairs, whatever face was measured, and the conduction offsets on 40, many of them derived from measured gaps. They were 0.91 and 0.93 eV off (root mean square). Half of the valence offsets were within 0.38 eV, but 19 missed by over 1 eV, and the worst by 3.9 eV. Sorted afterwards, those with a face that is said to be made neutral by a partly filled plane, or with a warning of a field, did no better than predicting no change, and those with a gap of over 6 eV were about 1.2 eV off. The work and the dipole are unchecked. About a fifth of the library was added after this comparison: most of its magnets, ordered alloys and semimetals, every crystal of over 24 atoms, and those with Pr, Nd or a noble gas.", "properties": {"valence offset": {"bar": "missed, with a mean error in a change of 0.92 eV, against a bar of 0.35 and 1.76 for predicting no change", "least_change_taken_as_resolved": "0.95 eV"}, "conduction offset": {"bar": "missed, with a mean error in a change of 0.70 eV, against a bar of 0.35 and 1.42 for predicting no change", "least_change_taken_as_resolved": "0.95 eV"}}}, "known_limit": "Our DFT code often warns that a k-mesh, which is shifted off Γ, lacks the crystal's symmetry. For 107 bulk crystals with that warning, the HSE06 gaps were within 0.1 eV of VASP's. Its effect on the slabs is untested.", "warnings": ["Nothing tests how far the two crystals would react in time, or whether this interface could be grown. Other faces, endings or oxygen contents can give very different values."], "caution": "Some of these results are doubtful; see the notes after them.", "substrate": {"formula": "AlF3", "space_group": "R-3c", "lattice_lengths_A": [4.795, 4.795, 12.48], "face": "(0001)", "cells_in_the_ending": 2, "outer_planes_before_relaxing": "F₃, Al₂ at 1.0 Å, F₆ at 2.1 Å", "on_the_relaxed_bare_face": "each element's outermost atom lies at a depth of 0.0 Å for F and 1.4 Å for Al", "hse06_gap_eV": 10.75, "r2scan_rvv10_gap_without_spin_orbit_coupling_eV": 9.22, "spin_orbit_coupling_included": false, "bare_ionisation_energy_eV": 14.47, "bare_electron_affinity_eV": 3.72}, "film": {"formula": "ZrS2", "space_group": "P-3m1", "lattice_lengths_A": [3.678, 3.678, 5.856], "face": "(0001)", "cells_in_the_ending": 1, "outer_planes_before_relaxing": "S, Zr at 1.4 Å, S at 2.9 Å", "on_the_relaxed_bare_face": "each element's outermost atom lies at a depth of 0.0 Å for S and 1.5 Å for Zr", "note": "The lattice lengths are the unstrained crystal's, and the bare levels the strained film's.", "hse06_gap_eV": 1.67, "r2scan_rvv10_gap_without_spin_orbit_coupling_eV": 1.17, "spin_orbit_coupling_included": true, "bare_ionisation_energy_eV": 6.79, "bare_electron_affinity_eV": 5.12}, "fit": "7 cells of ZrS₂(0001) on 4 of AlF₃(0001), with [1-540] along [1-210], in 79.7 Å² and 228 atoms; the film is strained by −1.4% and −1.4% in the plane and +1.5% along its normal", "values": {"valence_offset_eV": 7.63, "conduction_offset_eV": -1.44, "work_of_separation_J_per_m2": 0.15, "shortest_distance_across_A": 2.93, "interface_dipole_eV": -0.05, "alignment": "straddling (type I), with the lower conduction edge in ZrS₂ and the higher valence edge in ZrS₂"}, "standard_errors": {"work_of_separation_J_per_m2": 0.03, "valence_offset_eV": 0.48, "conduction_offset_eV": 0.48, "interface_dipole_eV": 0.08, "shortest_distance_across_A": 0.05}, "definitions": {"valence_offset_eV": "The film's valence edge less the substrate's.", "conduction_offset_eV": "The film's conduction edge less the substrate's.", "work_of_separation_J_per_m2": "The energy to part the interface into two relaxed slabs, with the film still strained.", "shortest_distance_across_A": "The shortest distance between an atom of the substrate and one of the film.", "interface_dipole_eV": "How far joining raises the film's levels against the substrate's, from where a common vacuum level puts them.", "standard_errors": "Rough allowances for tied endings, a field in a slab, charge in r²SCAN's bands or a semimetal's gap on the k-mesh. They aren't statistical, and leave out the method's own error."}, "search": ["the learned potential PET-MAD, with D3's dispersion, relaxed 64 placings of 2 pairs of endings, and has a work of separation of 0.21 J/m² for this one", "AlF₃(0001) is made neutral by a partly filled outer plane, and ends, before relaxing and in 2 cells of its face, in F₃, Al₂ at 1.0 Å, F₆ at 2.1 Å", "ZrS₂ ends, before relaxing and in one cell of its face, in S, Zr at 1.4 Å, S at 2.9 Å"], "other_endings": ["in the same DFT with AlF₃ ending in F, Al at 1.0 Å, F₅ at 2.1 Å, which ranks 0.01 J/m² behind: valence offset +6.67 eV, conduction offset −2.40 eV, dipole +0.11 eV and work of separation 0.09 J/m², with a bare ionisation energy of 13.35 eV for AlF₃ and S–F nearest across (its joined cell's furthest atom, of F, moved 1.61 Å; less sure, for a rearranged joined cell and a rearranged bare slab)", "another pair of endings ties with the first, in this ranking or in the potential's alone, so its values could have come first"], "bonding": "shortest distance across 2.93 Å (S–F, the film's atom first); contacts within 1.17 times their covalent radii and 0.7 Å of both atoms' shortest: none", "structure": {"cell_A": [[-9.59, 0.0, 0.0], [4.795, -8.305, 0.0], [0.0, 0.0, 56.0]], "symbols": "F F F Al Al F F F F F F Al Al F F F F F F Al Al F F F F F F Al Al F F F F F F Al Al F F F F F F Al Al F F F F F F Al Al F F F F F F Al Al F F F F F F Al Al F F F F F F Al Al F F F F F F Al Al F F F F F F Al Al F F F F F F Al Al F F F F F F Al Al F F F F F F Al Al F F F F F F Al Al F F F F F F Al Al F F F F F F Al Al F F F S Zr S S Zr S S Zr S S Zr S S Zr S S Zr S S Zr S S Zr S S Zr S S Zr S S Zr S S Zr S S Zr S S Zr S S Zr S S Zr S S Zr S S Zr S S Zr S S Zr S S Zr S S Zr S S Zr S S Zr S S Zr S S Zr S S Zr S S Zr S", "substrate_atoms": 144, "positions_from_the_learned_potential_A": [[-4.76, -2.75, 6.71], [-1.06, -4.08, 7.31], [0.32, -1.86, 6.92], [-4.78, -2.74, 8.32], [-0.17, -2.9, 8.1], [-1.51, -2.47, 9.21], [0.56, -4.13, 9.24], [-1.46, -5.79, 9.27], [-3.9, -6.66, 9.12], [-4.33, -4.22, 9.11], [0.88, -1.7, 9.3], [-2.36, -1.34, 10.28], [-4.87, -5.57, 10.25], [-0.95, -4.41, 11.31], [-2.9, -2.76, 11.29], [-0.93, -1.12, 11.33], [-5.74, -4.39, 11.3], [-5.27, -6.93, 11.33], [-3.38, -5.26, 11.26], [-2.41, -4.15, 12.34], [-9.58, -0.0, 12.36], [0.96, -3.88, 13.39], [0.48, -1.38, 13.39], [-1.44, -3.04, 13.39], [-3.84, -3.88, 13.39], [-1.91, -5.54, 13.39], [-3.84, -7.19, 13.39], [0.0, -2.77, 14.43], [-4.8, -2.77, 14.43], [-0.96, -1.66, 15.47], [-0.48, -4.15, 15.47], [1.44, -2.5, 15.47], [-3.35, -5.81, 15.47], [-5.28, -4.15, 15.47], [-3.35, -2.5, 15.47], [-2.4, -1.38, 16.51], [-4.8, -5.54, 16.51], [-6.24, -5.26, 17.55], [-4.31, -6.92, 17.55], [0.96, -4.43, 17.55], [-1.44, -5.26, 17.55], [-1.91, -2.77, 17.55], [-3.84, -4.43, 17.55], [0.0, -0.0, 18.59], [-2.4, -4.15, 18.59], [1.44, -3.04, 19.63], [-0.48, -1.38, 19.63], [-5.75, -3.88, 19.63], [-3.35, -3.04, 19.63], [-2.88, -5.54, 19.63], [-0.96, -3.88, 19.63], [0.01, -2.77, 20.66], [-4.8, -2.77, 20.64], [-3.85, -6.68, 21.74], [-4.29, -4.15, 21.69], [-8.62, -1.65, 21.77], [-1.43, -2.51, 21.7], [0.51, -4.16, 21.72], [-1.48, -5.77, 21.72], [-4.76, -5.51, 22.71], [-2.46, -1.49, 22.76], [-5.68, -4.36, 23.84], [-5.38, -6.85, 23.82], [-3.41, -5.29, 23.84], [-0.82, -4.38, 23.83], [-2.89, -2.94, 23.7], [-0.95, -1.23, 23.82], [-7.2, -4.14, 24.63], [-2.26, -4.28, 24.89], [-2.01, -5.68, 25.8], [-7.12, -4.09, 26.24], [-2.12, -3.07, 26.03], [-2.36, -6.9, 6.71], [1.33, -8.23, 7.31], [2.72, -6.01, 6.92], [-2.38, -6.89, 8.32], [2.22, -7.05, 8.1], [0.88, -6.62, 9.21], [2.95, -8.28, 9.24], [-3.86, -1.64, 9.27], [-6.3, -2.5, 9.12], [-6.73, -0.06, 9.11], [3.28, -5.86, 9.3], [0.04, -5.49, 10.28], [-7.27, -1.41, 10.25], [-3.35, -0.26, 11.31], [-0.5, -6.91, 11.29], [1.46, -5.27, 11.33], [-8.13, -0.23, 11.3], [-7.67, -2.78, 11.33], [-5.78, -1.11, 11.26], [-0.01, -8.3, 12.34], [-7.18, -4.15, 12.36], [3.35, -8.03, 13.39], [2.88, -5.54, 13.39], [0.96, -7.19, 13.39], [-1.44, -8.03, 13.39], [-4.31, -1.38, 13.39], [-6.24, -3.04, 13.39], [2.4, -6.92, 14.43], [-2.4, -6.92, 14.43], [1.44, -5.81, 15.47], [-2.88, -0.0, 15.47], [3.84, -6.65, 15.47], [-5.75, -1.66, 15.47], [-7.68, -0.0, 15.47], [-0.96, -6.65, 15.47], [-0.0, -5.54, 16.51], [-7.19, -1.38, 16.51], [-8.63, -1.11, 17.55], [-6.71, -2.77, 17.55], [-1.44, -0.27, 17.55], [-3.84, -1.11, 17.55], [0.48, -6.92, 17.55], [-6.24, -0.27, 17.55], [2.4, -4.15, 18.59], [-4.8, -0.0, 18.59], [3.84, -7.19, 19.63], [1.91, -5.54, 19.63], [-3.35, -8.03, 19.63], [-0.96, -7.19, 19.63], [-5.28, -1.38, 19.63], [1.44, -8.03, 19.63], [2.4, -6.94, 20.67], [-2.4, -6.91, 20.65], [-6.26, -2.54, 21.73], [-1.9, -8.28, 21.69], [-6.24, -5.79, 21.74], [0.95, -6.66, 21.72], [-1.94, -0.01, 21.79], [-3.87, -1.65, 21.7], [-7.12, -1.34, 22.74], [-0.03, -5.56, 22.73], [-8.11, -0.21, 23.86], [-7.73, -2.67, 23.9], [-5.71, -1.08, 23.74], [-3.33, -0.45, 23.91], [-0.52, -6.92, 23.78], [1.48, -5.3, 23.78], [4.73, -8.3, 24.59], [0.12, -8.14, 24.94], [-5.51, -0.62, 26.13], [4.59, -8.22, 26.2], [1.17, -7.09, 25.74], [-2.3, -6.72, 49.29], [-4.36, -6.33, 47.82], [-2.98, -4.74, 46.37], [-2.3, -6.73, 43.45], [-4.36, -6.33, 41.98], [-2.98, -4.75, 40.52], [-2.3, -6.73, 37.51], [-4.36, -6.33, 36.04], [-2.98, -4.75, 34.57], [-2.29, -6.71, 31.65], [-4.35, -6.34, 30.2], [-2.99, -4.76, 28.72], [-4.36, -0.79, 49.29], [-6.41, -0.4, 47.82], [-0.24, -7.11, 46.37], [-4.36, -0.8, 43.45], [-6.41, -0.4, 41.98], [-0.24, -7.12, 40.52], [-4.36, -0.8, 37.51], [-6.41, -0.4, 36.04], [-0.24, -7.12, 34.57], [-4.33, -0.79, 31.64], [-6.39, -0.41, 30.2], [-0.25, -7.12, 28.72], [1.12, -5.53, 49.29], [-0.93, -5.14, 47.82], [0.44, -3.55, 46.37], [1.12, -5.54, 43.45], [-0.93, -5.15, 41.98], [0.44, -3.57, 40.52], [1.12, -5.54, 37.51], [-0.93, -5.15, 36.04], [0.44, -3.57, 34.57], [1.13, -5.54, 31.62], [-0.93, -5.15, 30.15], [0.44, -3.55, 28.7], [-1.62, -3.16, 49.29], [-3.67, -2.77, 47.82], [-2.3, -1.18, 46.37], [-1.62, -3.17, 43.45], [-3.67, -2.77, 41.98], [-2.3, -1.19, 40.52], [-1.62, -3.17, 37.51], [-3.67, -2.77, 36.04], [-2.3, -1.19, 34.57], [-1.61, -3.16, 31.63], [-3.66, -2.77, 30.15], [-2.3, -1.19, 28.7], [3.86, -7.91, 49.29], [1.81, -7.52, 47.82], [3.18, -5.93, 46.37], [3.86, -7.91, 43.45], [1.81, -7.52, 41.98], [3.18, -5.94, 40.52], [3.86, -7.91, 37.51], [1.81, -7.52, 36.04], [3.18, -5.94, 34.57], [3.86, -7.92, 31.64], [1.81, -7.52, 30.14], [3.2, -5.94, 28.71], [-5.04, -4.35, 49.29], [-7.1, -3.96, 47.82], [-5.72, -2.37, 46.37], [-5.04, -4.35, 43.45], [-7.1, -3.96, 41.98], [-5.72, -2.38, 40.52], [-5.04, -4.35, 37.51], [-7.1, -3.96, 36.04], [-5.72, -2.38, 34.57], [-5.04, -4.34, 31.64], [-7.09, -3.96, 30.16], [-5.73, -2.37, 28.72], [-7.78, -1.97, 49.29], [-0.25, -1.58, 47.82], [-3.67, -8.3, 46.37], [-7.78, -1.98, 43.45], [-0.24, -1.59, 41.98], [-8.46, -0.01, 40.52], [-7.78, -1.98, 37.51], [-0.24, -1.59, 36.04], [-8.46, -0.01, 34.57], [-7.78, -1.99, 31.64], [-0.24, -1.59, 30.16], [-3.64, -8.3, 28.76]], "relaxed_positions_A": [[-4.76, -2.75, 6.71], [-1.06, -4.08, 7.31], [0.32, -1.86, 6.92], [-4.78, -2.74, 8.32], [-0.17, -2.9, 8.1], [-1.51, -2.47, 9.21], [0.56, -4.13, 9.24], [-1.46, -5.79, 9.27], [-3.9, -6.66, 9.12], [-4.33, -4.22, 9.11], [0.88, -1.7, 9.3], [-2.36, -1.34, 10.28], [-4.87, -5.57, 10.25], [-0.95, -4.41, 11.31], [-2.9, -2.76, 11.29], [-0.93, -1.12, 11.33], [-5.74, -4.39, 11.3], [-5.27, -6.93, 11.33], [-3.38, -5.26, 11.26], [-2.41, -4.15, 12.34], [-9.58, -0.0, 12.36], [0.96, -3.88, 13.39], [0.48, -1.38, 13.39], [-1.44, -3.04, 13.39], [-3.84, -3.88, 13.39], [-1.91, -5.54, 13.39], [-3.84, -7.19, 13.39], [0.0, -2.77, 14.43], [-4.8, -2.77, 14.43], [-0.96, -1.66, 15.47], [-0.48, -4.15, 15.47], [1.44, -2.5, 15.47], [-3.35, -5.81, 15.47], [-5.28, -4.15, 15.47], [-3.35, -2.5, 15.47], [-2.4, -1.38, 16.51], [-4.8, -5.54, 16.51], [-6.24, -5.26, 17.55], [-4.31, -6.92, 17.55], [0.96, -4.43, 17.55], [-1.44, -5.26, 17.55], [-1.91, -2.77, 17.55], [-3.84, -4.43, 17.55], [0.0, 0.0, 18.59], [-2.4, -4.15, 18.59], [1.44, -3.04, 19.63], [-0.48, -1.38, 19.63], [-5.75, -3.88, 19.63], [-3.35, -3.04, 19.63], [-2.88, -5.54, 19.63], [-0.96, -3.88, 19.63], [0.01, -2.76, 20.68], [-4.81, -2.77, 20.67], [-3.85, -6.67, 21.73], [-4.31, -4.16, 21.69], [-8.61, -1.65, 21.77], [-1.44, -2.5, 21.69], [0.51, -4.16, 21.69], [-1.47, -5.78, 21.7], [-4.76, -5.51, 22.74], [-2.46, -1.5, 22.79], [-5.71, -4.39, 23.85], [-5.35, -6.88, 23.83], [-3.4, -5.28, 23.83], [-0.83, -4.37, 23.79], [-2.91, -2.95, 23.68], [-0.96, -1.22, 23.81], [-7.21, -4.16, 24.66], [-2.23, -4.29, 24.89], [-1.94, -5.71, 25.73], [-7.16, -4.1, 26.26], [-2.02, -3.04, 25.96], [-2.36, -6.9, 6.71], [1.33, -8.23, 7.31], [2.72, -6.01, 6.92], [-2.38, -6.89, 8.32], [2.22, -7.05, 8.1], [0.88, -6.62, 9.21], [2.95, -8.28, 9.24], [-3.86, -1.64, 9.27], [-6.3, -2.5, 9.12], [-6.73, -0.06, 9.11], [3.28, -5.86, 9.3], [0.04, -5.49, 10.28], [-7.27, -1.41, 10.25], [-3.35, -0.26, 11.31], [-0.5, -6.91, 11.29], [1.46, -5.27, 11.33], [-8.13, -0.23, 11.3], [-7.67, -2.78, 11.33], [-5.78, -1.11, 11.26], [-0.01, -8.3, 12.34], [-7.18, -4.15, 12.36], [3.35, -8.03, 13.39], [2.88, -5.54, 13.39], [0.96, -7.19, 13.39], [-1.44, -8.03, 13.39], [-4.31, -1.38, 13.39], [-6.24, -3.04, 13.39], [2.4, -6.92, 14.43], [-2.4, -6.92, 14.43], [1.44, -5.81, 15.47], [-2.88, 0.0, 15.47], [3.84, -6.65, 15.47], [-5.75, -1.66, 15.47], [-7.68, 0.0, 15.47], [-0.96, -6.65, 15.47], [0.0, -5.54, 16.51], [-7.19, -1.38, 16.51], [-8.63, -1.11, 17.55], [-6.71, -2.77, 17.55], [-1.44, -0.27, 17.55], [-3.84, -1.11, 17.55], [0.48, -6.92, 17.55], [-6.24, -0.27, 17.55], [2.4, -4.15, 18.59], [-4.8, 0.0, 18.59], [3.84, -7.19, 19.63], [1.91, -5.54, 19.63], [-3.35, -8.03, 19.63], [-0.96, -7.19, 19.63], [-5.28, -1.38, 19.63], [1.44, -8.03, 19.63], [2.4, -6.94, 20.69], [-2.4, -6.91, 20.66], [-6.26, -2.53, 21.72], [-1.92, -8.28, 21.7], [-6.23, -5.81, 21.74], [0.94, -6.66, 21.7], [-1.95, -0.02, 21.78], [-3.87, -1.65, 21.69], [-7.11, -1.34, 22.77], [-0.02, -5.55, 22.72], [-8.12, -0.24, 23.87], [-7.7, -2.7, 23.89], [-5.7, -1.08, 23.72], [-3.33, -0.44, 23.91], [-0.51, -6.92, 23.74], [1.47, -5.28, 23.73], [4.73, -8.32, 24.63], [0.15, -8.07, 24.95], [-5.51, -0.54, 26.11], [4.56, -8.26, 26.23], [1.23, -6.99, 25.65], [-2.28, -6.71, 49.37], [-4.33, -6.32, 47.91], [-2.96, -4.74, 46.45], [-2.28, -6.72, 43.53], [-4.33, -6.33, 42.06], [-2.96, -4.75, 40.6], [-2.28, -6.72, 37.59], [-4.33, -6.33, 36.12], [-2.96, -4.75, 34.66], [-2.26, -6.71, 31.7], [-4.32, -6.33, 30.24], [-2.96, -4.75, 28.75], [-4.33, -0.78, 49.37], [-6.38, -0.39, 47.91], [-0.22, -7.11, 46.45], [-4.33, -0.79, 43.53], [-6.38, -0.39, 42.06], [-0.22, -7.12, 40.6], [-4.33, -0.79, 37.59], [-6.38, -0.39, 36.12], [-0.22, -7.12, 34.66], [-4.31, -0.79, 31.69], [-6.37, -0.4, 30.25], [-0.22, -7.12, 28.76], [1.15, -5.53, 49.37], [-0.9, -5.14, 47.91], [0.47, -3.55, 46.45], [1.15, -5.54, 43.53], [-0.9, -5.14, 42.06], [0.47, -3.56, 40.6], [1.15, -5.54, 37.59], [-0.9, -5.14, 36.12], [0.47, -3.56, 34.66], [1.16, -5.53, 31.67], [-0.9, -5.14, 30.21], [0.46, -3.55, 28.74], [-1.59, -3.15, 49.37], [-3.64, -2.76, 47.91], [-2.27, -1.18, 46.45], [-1.59, -3.16, 43.53], [-3.64, -2.77, 42.06], [-2.27, -1.19, 40.6], [-1.59, -3.16, 37.59], [-3.64, -2.77, 36.12], [-2.27, -1.19, 34.66], [-1.59, -3.16, 31.68], [-3.64, -2.77, 30.21], [-2.27, -1.18, 28.74], [3.89, -7.9, 49.37], [1.84, -7.51, 47.91], [3.21, -5.92, 46.45], [3.89, -7.91, 43.53], [1.84, -7.51, 42.06], [3.21, -5.93, 40.6], [3.89, -7.91, 37.59], [1.84, -7.51, 36.12], [3.21, -5.93, 34.66], [3.89, -7.91, 31.69], [1.84, -7.51, 30.21], [3.22, -5.94, 28.75], [-5.02, -4.34, 49.37], [-7.07, -3.95, 47.91], [-5.7, -2.36, 46.45], [-5.02, -4.35, 43.53], [-7.07, -3.95, 42.06], [-5.7, -2.37, 40.6], [-5.02, -4.35, 37.59], [-7.07, -3.95, 36.12], [-5.7, -2.37, 34.66], [-5.01, -4.34, 31.69], [-7.06, -3.95, 30.21], [-5.69, -2.37, 28.76], [-7.76, -1.97, 49.37], [-0.22, -1.58, 47.91], [-3.64, -8.3, 46.45], [-7.76, -1.98, 43.53], [-0.22, -1.58, 42.06], [-8.44, -0.0, 40.6], [-7.76, -1.98, 37.59], [-0.22, -1.58, 36.12], [-8.44, -0.0, 34.66], [-7.75, -1.99, 31.69], [-0.22, -1.58, 30.22], [-3.62, -8.3, 28.79]], "largest_force_eV_per_A": 0.079}, "notes_on_the_results": {"warnings": ["AlF₃'s bare levels, and so the dipole, are those of its partly filled plane, and may be far from a real surface's. So may the line-up, where the crystals hardly bond.", "The joined cell has rearranged, moving an atom of F in AlF₃ by 1.5 Å, and another search could end elsewhere.", "Alone, the slab of AlF₃ has rearranged, moving an atom of F by 1.5 Å, much as in the joined cell. Its bare levels are that slab's, and the work is measured against it."]}, "run_times": ["structure search with the learned potential PET-MAD and D3 (228 atoms): 1,878 s on 16 vCPUs (AMD EPYC).", "r²SCAN+rVV10 potentials and edges of a bulk crystal in our DFT code, 2 runs (3 to 8 atoms): 9 to 11 s each on 16 vCPUs (AMD EPYC, Intel Xeon).", "HSE06 band edges of a bulk crystal in our DFT code, 2 runs (3 to 8 atoms): 8 to 10 s each on 16 vCPUs (AMD EPYC, Intel Xeon).", "r²SCAN+rVV10 relaxation of a slab in our DFT code, 5 runs (84 to 228 atoms): 125 to 702 s each on 16 vCPUs (AMD EPYC, Intel Xeon).", "r²SCAN+rVV10 single point of a slab in our DFT code, 2 runs (228 atoms): 184 to 190 s each on 60 vCPUs (Intel Xeon).", "r²SCAN+rVV10 single point of a slab in our DFT code, 3 runs (84 to 144 atoms): 138 to 396 s each on 16 vCPUs (Intel Xeon)."]}